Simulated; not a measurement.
{"formula": "Ti6SiBi2", "space_group": "P-62m", "property": "Bader charges", "method": {"name": "r²SCAN, with Bader's analysis of the density", "program": "our DFT code", "known_error": "In our tests on over 100 crystals, our DFT code's and VASP's mean charges of an element differed by 0.01 e in the median, and by about 0.3 e at most, in perchlorates, where our DFT code's match a calculation with all the electrons."}, "notes": ["A Bader charge is not an oxidation state: in a salt it's usually smaller, and in an alloy it also counts how the atoms share the space.", "Our own script averages the atoms' charges, and gives any maximum of the density on a bond between two like atoms of a non-metal or metalloid to those atoms.", "Electrons between the atoms, as in an electride, count as an atom's unless the density has a maximum there.", "The values leave out spin–orbit coupling."], "caution": "The crystal's structure or ground state is in some doubt; see the notes after the results.", "structure": {"cell": {"a": 7.178, "c": 3.757}, "sites": [["Ti", "3f", 0.3739, 0, 0], ["Ti", "3g", 0.7695, 0, 0.5], ["Si", "1a", 0, 0, 0], ["Bi", "2d", "1/3", "2/3", 0.5]], "relaxed_in": "r²SCAN", "starting_structure": "a guess, made by putting other elements into another crystal's structure, and relaxing or resizing it with learned potentials"}, "values": {"mean_charges_e": {"Ti": 0.98, "Si": -2.49, "Bi": -1.7}, "mean_basin_volumes_Å3": {"Ti": 13.2, "Si": 24.0, "Bi": 32.3}}, "ground_state": {"method": "r²SCAN", "program": "our DFT code", "energy_above_hull_meV_per_atom": 0, "magnetic_order": "antiferromagnetic", "kind_of_order_is_decided_in_this_method": false}, "notes_on_the_results": {"notes": ["The remaining notes are on the crystal's structure and ground state.", "The magnetic order is undecided, since the lowest states are too close to rank with confidence. Only some starts reach its moments, and DFT often gives such a metal moments that the real one lacks, so this one's may not be real."]}, "run_times": {"this_property": ["Our DFT code, r²SCAN single point with Bader charges (18 atoms, 384 k-points, spin-polarised): 3.2 min on 16 vCPUs (AMD EPYC)."]}}